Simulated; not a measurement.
{"material": "R3m InGaZnO₄(11-20) on P-3m1 Mg₃Sb₂(10-11)", "family": "junctions of semiconductors and insulators", "design": {"substrate": "Mg3Sb2", "film": "InGaZnO4", "fit": 1}, "method": "One abrupt interface between two stoichiometric slabs in vacuum, at 0 K, with the film strained to the substrate. Indices are on the axes of each space group's standard setting. Each crystal was relaxed beforehand in r²SCAN+rVV10 in VASP. The learned potential PET-MAD ranked its faces and endings, and with D3 chose the arrangement, and but for magnetic metals and some other magnets set the film's thinning and inner displacements and each slab's far face, which DFT holds as they are. r²SCAN+rVV10 in our DFT code (PAW, 480 eV, dipole correction) relaxed up to 6 Å on each side of the interface, and the same atoms of each slab alone, for up to three pairs of endings. The values are those of the pair with the highest work of separation less the cost of its two cuts, which is the potential's less what the bare slabs gain in DFT. Band edges are those of the unstrained bulk crystals in HSE06, plus any spin–orbit shift from r²SCAN in VASP, lined up by the atoms' potentials in each slab's middle, and followed to the interface along any field there.", "check_against_measurements": {"summary": "The valence offsets were compared with published measurements on 103 pairs, whatever face was measured, and the conduction offsets on 40, many of them derived from measured gaps. They were 0.91 and 0.93 eV off (root mean square). Half of the valence offsets were within 0.38 eV, but 19 missed by over 1 eV, and the worst by 3.9 eV. Sorted afterwards, those with a face that is said to be made neutral by a partly filled plane, or with a warning of a field, did no better than predicting no change, and those with a gap of over 6 eV were about 1.2 eV off. The work and the dipole are unchecked. About a fifth of the library was added after this comparison: most of its magnets, ordered alloys and semimetals, every crystal of over 24 atoms, and those with Pr, Nd or a noble gas.", "properties": {"valence offset": {"bar": "missed, with a mean error in a change of 0.92 eV, against a bar of 0.35 and 1.76 for predicting no change", "least_change_taken_as_resolved": "0.95 eV"}, "conduction offset": {"bar": "missed, with a mean error in a change of 0.70 eV, against a bar of 0.35 and 1.42 for predicting no change", "least_change_taken_as_resolved": "0.95 eV"}}}, "known_limit": "Our DFT code often warns that a k-mesh, which is shifted off Γ, lacks the crystal's symmetry. For 107 bulk crystals with that warning, the HSE06 gaps were within 0.1 eV of VASP's. Its effect on the slabs is untested.", "warnings": ["InGaZnO₄ is a small ordered cell, which stands for a crystal whose mixed atoms are usually disordered. Its gap and band edges may differ from a random one's by a few tenths of an eV.", "Nothing tests how far the two crystals would react in time, or whether this interface could be grown. Other faces, endings or oxygen contents can give very different values."], "caution": "Some of these results are doubtful; see the notes after them.", "substrate": {"formula": "Mg3Sb2", "space_group": "P-3m1", "lattice_lengths_A": [4.559, 4.559, 7.203], "face": "(10-11)", "cells_in_the_ending": 1, "outer_planes_before_relaxing": "Mg, Sb at 0.7 Å, Mg at 1.0 Å, Sb at 1.4 Å", "on_the_relaxed_bare_face": "each element's outermost atom lies at a depth of 0.0 Å for Mg and 0.4 Å for Sb", "hse06_gap_eV": 0.52, "r2scan_rvv10_gap_without_spin_orbit_coupling_eV": 0.54, "spin_orbit_coupling_included": true, "bare_ionisation_energy_eV": 3.74, "bare_electron_affinity_eV": 3.22}, "film": {"formula": "InGaZnO4", "space_group": "R3m", "lattice_lengths_A": [3.31, 3.31, 25.721], "face": "(11-20)", "cells_in_the_ending": 1, "outer_planes_before_relaxing": "InGaZnO₄, InGaZnO₄ at 1.7 Å", "on_the_relaxed_bare_face": "each element's outermost atom lies at a depth of 0.0 Å for O, 0.2 Å for In, 0.2 Å for Ga and 0.4 Å for Zn", "note": "The lattice lengths are the unstrained crystal's, and the bare levels the strained film's.", "hse06_gap_eV": 2.99, "r2scan_rvv10_gap_without_spin_orbit_coupling_eV": 1.71, "spin_orbit_coupling_included": true, "bare_ionisation_energy_eV": 7.13, "bare_electron_affinity_eV": 4.15}, "fit": "3 cells of InGaZnO₄(11-20) on 4 of Mg₃Sb₂(10-11), with [1-10-1] along [1-210], in 149.8 Å² and 371 atoms; the film is strained by +4.4% and −2.7% in the plane and −0.7% along its normal", "values": {"valence_offset_eV": -3.02, "conduction_offset_eV": -0.55, "work_of_separation_J_per_m2": 1.54, "shortest_distance_across_A": 1.95, "interface_dipole_eV": 0.38, "alignment": "a broken gap (type III), with the lower conduction edge in InGaZnO₄ and the higher valence edge in Mg₃Sb₂"}, "standard_errors": {"valence_offset_eV": 0.2, "conduction_offset_eV": 0.2, "interface_dipole_eV": 0.2}, "definitions": {"valence_offset_eV": "The film's valence edge less the substrate's.", "conduction_offset_eV": "The film's conduction edge less the substrate's.", "work_of_separation_J_per_m2": "The energy to part the interface into two relaxed slabs, with the film still strained.", "shortest_distance_across_A": "The shortest distance between an atom of the substrate and one of the film.", "interface_dipole_eV": "How far joining raises the film's levels against the substrate's, from where a common vacuum level puts them.", "standard_errors": "Rough allowances for tied endings, a field in a slab, charge in r²SCAN's bands or a semimetal's gap on the k-mesh. They aren't statistical, and leave out the method's own error."}, "search": ["the learned potential PET-MAD, with D3's dispersion, relaxed 32 placings, and has a work of separation of 1.51 J/m² for this one", "Mg₃Sb₂ ends, before relaxing and in one cell of its face, in Mg, Sb at 0.7 Å, Mg at 1.0 Å, Sb at 1.4 Å", "InGaZnO₄ ends, before relaxing and in one cell of its face, in InGaZnO₄, InGaZnO₄ at 1.7 Å"], "other_endings": [], "bonding": "shortest distance across 1.95 Å (O–Mg, the film's atom first); contacts within 1.17 times their covalent radii and 0.7 Å of both atoms' shortest: O–Mg 7.3 per nm² at 1.95–2.05 Å, Zn–Sb 1.3 per nm² at 2.75–2.85 Å, Ga–Sb 1.3 per nm² at 2.77–2.83 Å, In–Sb 2.0 per nm² at 2.80–2.86 Å", "structure": {"cell_A": [[9.118, 0.0, 0.0], [-4.559, 16.429, 0.0], [0.0, 0.0, 56.0]], "symbols": "Mg Sb Mg Sb Mg Mg Sb Mg Sb Mg Mg Sb Mg Sb Mg Mg Sb Mg Sb Mg Mg Sb Mg Sb Mg Mg Sb Mg Sb Mg Mg Sb Mg Sb Mg Mg Sb Mg Sb Mg Mg Sb Mg Sb Mg Mg Sb Mg Sb Mg Mg Sb Mg Sb Mg Mg Sb Mg Sb Mg Mg Sb Mg Sb Mg Mg Sb Mg Sb Mg Mg Sb Mg Sb Mg Mg Sb Mg Sb Mg Mg Sb Mg Sb Mg Mg Sb Mg Sb Mg Mg Sb Mg Sb Mg Mg Sb Mg Sb Mg Mg Sb Mg Sb Mg Mg Sb Mg Sb Mg Mg Sb Mg Sb Mg Mg Sb Mg Sb Mg Mg Sb Mg Sb Mg Mg Sb Mg Sb Mg Mg Sb Mg Sb Mg Mg Sb Mg Sb Mg Zn In Ga O O O O Zn In Ga O O O O Zn In Ga O O O O Zn In Ga O O O O Zn In Ga O O O O Zn In Ga O O O O Zn In Ga O O O O Zn In Ga O O O O Zn In Ga O O O O Zn In Ga O O O O Zn In Ga O O O O Zn In Ga O O O O Zn In Ga O O O O Zn In Ga O O O O Zn In Ga O O O O Zn In Ga O O O O Zn In Ga O O O O Zn In Ga O O O O Zn In Ga O O O O Zn In Ga O O O O Zn In Ga O O O O Zn In Ga O O O O Zn In Ga O O O O Zn In Ga O O O O Zn In Ga O O O O Zn In Ga O O O O Zn In Ga O O O O Zn In Ga O O O O Zn In Ga O O O O Zn In Ga O O O O Zn In Ga O O O O Zn In Ga O O O O Zn In Ga O O O O", "substrate_atoms": 140, "positions_from_the_learned_potential_A": [[-0.0, 1.53, 7.52], [2.28, 3.07, 7.89], [-0.0, 5.12, 8.57], [2.28, 7.11, 8.53], [2.28, 0.37, 9.37], [2.28, 3.33, 10.72], [-0.0, 4.88, 11.44], [2.28, 7.0, 11.65], [2.28, 0.79, 12.15], [0.0, 2.31, 12.82], [-0.0, 5.25, 14.21], [2.28, 6.77, 14.88], [2.28, 0.62, 15.24], [-0.0, 2.69, 15.61], [2.28, 4.21, 16.28], [2.28, 7.15, 17.67], [2.28, 0.45, 18.34], [0.0, 2.52, 18.71], [2.28, 4.59, 19.07], [0.0, 6.1, 19.74], [2.28, 0.84, 21.13], [0.0, 2.35, 21.8], [2.28, 4.42, 22.17], [-0.0, 6.49, 22.54], [2.28, 8.0, 23.21], [-0.0, 2.73, 24.59], [2.27, 4.2, 25.27], [-0.24, 6.56, 25.74], [0.04, 0.1, 25.96], [2.36, 1.58, 26.62], [1.74, 4.63, 27.97], [-0.31, 6.32, 28.92], [8.04, 0.63, 30.41], [1.52, 1.83, 29.32], [-0.08, 3.95, 30.38], [-2.28, 9.75, 7.52], [-0.0, 11.29, 7.89], [-2.28, 13.34, 8.57], [-0.0, 15.33, 8.53], [-0.0, 8.59, 9.37], [0.0, 11.55, 10.72], [-2.28, 13.1, 11.44], [0.0, 15.21, 11.65], [-0.0, 9.01, 12.15], [-2.28, 10.52, 12.82], [-2.28, 13.47, 14.21], [0.0, 14.98, 14.88], [0.0, 8.84, 15.24], [-2.28, 10.91, 15.61], [0.0, 12.42, 16.28], [-0.0, 15.37, 17.67], [0.0, 8.67, 18.34], [-2.28, 10.74, 18.71], [-0.0, 12.8, 19.07], [-2.28, 14.32, 19.74], [-0.0, 9.05, 21.13], [-2.28, 10.56, 21.8], [-0.0, 12.63, 22.17], [-2.28, 14.7, 22.54], [0.0, 16.22, 23.21], [-2.28, 10.95, 24.59], [0.07, 12.48, 25.5], [-2.1, 14.54, 25.45], [6.7, 8.45, 25.95], [-0.07, 9.9, 26.99], [1.41, 13.01, 28.3], [-1.09, 13.46, 29.21], [6.28, 6.51, 30.53], [1.87, 10.43, 29.17], [-0.73, 10.77, 30.22], [4.56, 1.53, 7.52], [6.84, 3.07, 7.89], [4.56, 5.12, 8.57], [6.84, 7.11, 8.53], [6.83, 0.37, 9.37], [6.84, 3.33, 10.72], [4.56, 4.88, 11.44], [6.84, 7.0, 11.65], [6.84, 0.79, 12.15], [4.56, 2.31, 12.82], [4.56, 5.25, 14.21], [6.84, 6.77, 14.88], [6.84, 0.62, 15.24], [4.56, 2.69, 15.61], [6.84, 4.21, 16.28], [6.84, 7.15, 17.67], [6.84, 0.45, 18.34], [4.56, 2.52, 18.71], [6.84, 4.59, 19.07], [4.56, 6.1, 19.74], [6.84, 0.84, 21.13], [4.56, 2.35, 21.8], [6.84, 4.42, 22.17], [4.56, 6.49, 22.54], [6.84, 8.0, 23.21], [4.56, 2.73, 24.59], [6.83, 4.26, 25.24], [4.3, 6.42, 25.78], [4.66, 0.09, 26.01], [6.89, 1.67, 26.68], [6.55, 4.97, 27.9], [4.0, 5.89, 28.96], [-2.54, 15.67, 30.03], [6.39, 2.53, 29.37], [3.89, 3.1, 30.06], [2.28, 9.75, 7.52], [4.56, 11.29, 7.89], [2.28, 13.34, 8.57], [4.56, 15.33, 8.53], [4.56, 8.59, 9.37], [4.56, 11.55, 10.72], [2.28, 13.1, 11.44], [4.56, 15.21, 11.65], [4.56, 9.01, 12.15], [2.28, 10.52, 12.82], [2.28, 13.47, 14.21], [4.56, 14.98, 14.88], [4.56, 8.84, 15.24], [2.28, 10.91, 15.61], [4.56, 12.42, 16.28], [4.56, 15.37, 17.67], [4.56, 8.67, 18.34], [2.28, 10.74, 18.71], [4.56, 12.8, 19.07], [2.28, 14.32, 19.74], [4.56, 9.05, 21.13], [2.28, 10.56, 21.8], [4.56, 12.63, 22.17], [2.28, 14.7, 22.54], [4.56, 16.22, 23.21], [2.28, 10.95, 24.59], [4.55, 12.41, 25.51], [2.43, 14.6, 25.4], [2.11, 8.35, 25.89], [4.19, 9.74, 27.13], [-3.41, 12.54, 28.06], [3.77, 14.36, 29.27], [2.09, 7.75, 29.93], [6.02, 9.63, 29.29], [4.45, 11.78, 30.68], [2.33, 10.15, 48.1], [4.39, 14.69, 48.24], [-1.71, 13.7, 48.23], [-2.48, 15.4, 48.37], [0.12, 13.9, 48.45], [-3.46, 13.01, 48.48], [4.19, 10.44, 48.34], [1.2, 13.12, 46.86], [4.79, 11.86, 46.82], [-0.82, 10.8, 46.76], [-1.34, 12.6, 46.69], [1.18, 11.14, 46.86], [-4.29, 15.87, 46.53], [3.23, 13.4, 46.84], [1.95, 10.41, 45.09], [3.93, 14.6, 45.1], [-1.61, 13.49, 45.09], [-2.0, 15.34, 45.12], [0.41, 13.89, 45.16], [-3.56, 13.09, 45.12], [3.91, 10.73, 45.12], [1.2, 13.15, 43.48], [4.75, 11.9, 43.48], [-0.84, 10.73, 43.48], [-1.34, 12.56, 43.48], [1.11, 11.18, 43.48], [-4.3, 15.79, 43.48], [3.17, 13.46, 43.48], [1.96, 10.41, 41.83], [3.99, 14.64, 41.83], [-1.6, 13.47, 41.83], [-2.1, 15.3, 41.83], [0.35, 13.92, 41.83], [-3.54, 13.05, 41.84], [3.93, 10.72, 41.83], [1.2, 13.15, 40.19], [4.75, 11.9, 40.19], [-0.84, 10.73, 40.19], [-1.34, 12.56, 40.19], [1.11, 11.18, 40.19], [-4.3, 15.79, 40.19], [3.17, 13.46, 40.19], [1.96, 10.41, 38.55], [3.99, 14.64, 38.55], [-1.6, 13.47, 38.55], [-2.1, 15.3, 38.55], [0.35, 13.92, 38.55], [-3.54, 13.05, 38.55], [3.93, 10.72, 38.55], [1.2, 13.15, 36.9], [4.75, 11.9, 36.91], [-0.84, 10.73, 36.9], [-1.34, 12.56, 36.9], [1.11, 11.18, 36.9], [-4.3, 15.79, 36.91], [3.17, 13.46, 36.91], [1.96, 10.44, 35.27], [3.98, 14.63, 35.3], [-1.59, 13.48, 35.26], [-2.06, 15.32, 35.25], [0.37, 13.91, 35.25], [-3.55, 13.07, 35.29], [3.95, 10.69, 35.3], [1.21, 13.12, 33.62], [4.79, 11.87, 33.7], [-0.84, 10.77, 33.63], [-1.4, 12.56, 33.62], [1.12, 11.15, 33.58], [-4.3, 15.79, 33.65], [3.19, 13.45, 33.64], [1.89, 10.35, 31.93], [4.1, 14.55, 32.05], [-1.59, 13.53, 31.93], [-2.28, 15.32, 31.96], [0.28, 13.95, 32.11], [-3.54, 12.87, 31.96], [3.82, 10.66, 32.18], [3.85, 4.68, 48.1], [5.91, 9.21, 48.24], [-0.19, 8.22, 48.23], [-0.96, 9.92, 48.37], [1.64, 8.42, 48.45], [-1.94, 7.53, 48.48], [5.71, 4.96, 48.34], [2.72, 7.65, 46.86], [6.31, 6.39, 46.82], [0.7, 5.33, 46.76], [0.18, 7.12, 46.69], [2.7, 5.66, 46.86], [-2.77, 10.39, 46.53], [4.75, 7.93, 46.84], [3.47, 4.93, 45.09], [5.45, 9.13, 45.1], [-0.09, 8.01, 45.09], [-0.48, 9.86, 45.12], [1.93, 8.42, 45.16], [-2.04, 7.61, 45.12], [5.43, 5.25, 45.12], [2.72, 7.67, 43.48], [6.27, 6.42, 43.48], [0.68, 5.26, 43.48], [0.18, 7.09, 43.48], [2.63, 5.7, 43.48], [-2.78, 10.31, 43.48], [4.69, 7.98, 43.48], [3.48, 4.94, 41.83], [5.51, 9.16, 41.83], [-0.08, 8.0, 41.83], [-0.58, 9.83, 41.83], [1.87, 8.44, 41.83], [-2.02, 7.57, 41.84], [5.45, 5.25, 41.83], [2.72, 7.67, 40.19], [6.27, 6.42, 40.19], [0.68, 5.26, 40.19], [0.18, 7.09, 40.19], [2.63, 5.7, 40.19], [-2.78, 10.31, 40.19], [4.69, 7.98, 40.19], [3.48, 4.94, 38.55], [5.51, 9.16, 38.55], [-0.08, 8.0, 38.55], [-0.58, 9.83, 38.55], [1.87, 8.44, 38.55], [-2.02, 7.57, 38.55], [5.45, 5.25, 38.55], [2.72, 7.67, 36.9], [6.27, 6.42, 36.91], [0.68, 5.26, 36.9], [0.18, 7.09, 36.9], [2.63, 5.7, 36.9], [-2.78, 10.31, 36.91], [4.69, 7.98, 36.91], [3.5, 4.98, 35.31], [5.51, 9.13, 35.28], [-0.07, 8.01, 35.29], [-0.57, 9.83, 35.26], [1.88, 8.45, 35.22], [-2.03, 7.59, 35.26], [5.47, 5.24, 35.24], [2.7, 7.72, 33.59], [6.35, 6.41, 33.64], [0.66, 5.22, 33.56], [0.12, 7.06, 33.67], [2.63, 5.76, 33.66], [-2.78, 10.27, 33.63], [4.7, 7.94, 33.54], [3.55, 5.01, 32.17], [5.48, 9.21, 32.0], [-0.19, 8.05, 32.1], [-0.58, 9.89, 31.98], [1.69, 8.21, 31.82], [-1.97, 7.53, 31.95], [5.49, 5.31, 31.99], [0.81, 15.63, 48.1], [7.43, 3.74, 48.24], [1.33, 2.75, 48.23], [0.56, 4.45, 48.37], [3.16, 2.94, 48.45], [-0.42, 2.06, 48.48], [2.67, 15.91, 48.34], [4.24, 2.17, 46.86], [7.83, 0.91, 46.82], [-2.34, 16.28, 46.76], [1.7, 1.65, 46.69], [4.22, 0.19, 46.86], [-1.25, 4.91, 46.53], [6.27, 2.45, 46.84], [0.43, 15.88, 45.09], [6.96, 3.65, 45.1], [1.43, 2.54, 45.09], [1.04, 4.39, 45.12], [3.45, 2.94, 45.16], [-0.52, 2.13, 45.12], [2.39, 16.2, 45.12], [4.24, 2.2, 43.48], [7.79, 0.95, 43.48], [-2.36, 16.21, 43.48], [1.7, 1.61, 43.48], [4.15, 0.23, 43.48], [-1.26, 4.84, 43.48], [6.21, 2.51, 43.48], [0.44, 15.89, 41.83], [7.03, 3.68, 41.83], [1.44, 2.52, 41.83], [0.94, 4.35, 41.83], [3.39, 2.96, 41.83], [-0.51, 2.1, 41.84], [2.41, 16.2, 41.83], [4.24, 2.2, 40.19], [7.79, 0.95, 40.19], [-2.36, 16.21, 40.19], [1.7, 1.61, 40.19], [4.15, 0.23, 40.19], [-1.26, 4.84, 40.19], [6.21, 2.51, 40.19], [0.44, 15.89, 38.55], [7.03, 3.68, 38.55], [1.44, 2.52, 38.55], [0.94, 4.35, 38.55], [3.39, 2.96, 38.55], [-0.51, 2.1, 38.55], [2.41, 16.2, 38.55], [4.24, 2.2, 36.9], [7.79, 0.95, 36.91], [-2.36, 16.21, 36.9], [1.7, 1.61, 36.9], [4.15, 0.23, 36.9], [-1.26, 4.84, 36.91], [6.21, 2.51, 36.91], [0.45, 15.88, 35.32], [7.06, 3.67, 35.28], [1.45, 2.54, 35.28], [0.92, 4.37, 35.24], [3.38, 3.0, 35.28], [-0.48, 2.12, 35.26], [2.42, 16.21, 35.25], [4.21, 2.18, 33.69], [7.91, 0.97, 33.63], [-2.35, 16.2, 33.6], [1.73, 1.62, 33.62], [4.17, 0.22, 33.6], [-1.29, 4.75, 33.52], [6.19, 2.41, 33.7], [0.76, 15.73, 32.35], [6.75, 3.53, 32.03], [1.58, 2.54, 32.0], [1.08, 4.37, 31.95], [3.52, 3.05, 32.01], [-0.43, 2.13, 31.88], [2.54, 16.26, 32.03]], "relaxed_positions_A": [[-0.0, 1.53, 7.52], [2.28, 3.07, 7.89], [-0.0, 5.12, 8.57], [2.28, 7.11, 8.53], [2.28, 0.37, 9.37], [2.28, 3.33, 10.72], [-0.0, 4.88, 11.44], [2.28, 7.0, 11.65], [2.28, 0.79, 12.15], [0.0, 2.31, 12.82], [0.0, 5.25, 14.21], [2.28, 6.77, 14.88], [2.28, 0.62, 15.24], [0.0, 2.69, 15.61], [2.28, 4.21, 16.28], [2.28, 7.15, 17.67], [2.28, 0.45, 18.34], [0.0, 2.52, 18.71], [2.28, 4.59, 19.07], [0.0, 6.1, 19.74], [2.28, 0.84, 21.13], [0.0, 2.35, 21.8], [2.28, 4.42, 22.17], [0.0, 6.49, 22.54], [2.28, 8.0, 23.21], [0.0, 2.73, 24.59], [2.28, 4.21, 25.31], [-0.22, 6.54, 25.58], [0.04, 0.1, 25.97], [2.36, 1.57, 26.62], [1.73, 4.73, 27.97], [-0.38, 6.43, 28.97], [8.01, 0.74, 30.58], [1.46, 1.88, 29.3], [-0.07, 4.04, 30.34], [-2.28, 9.75, 7.52], [-0.0, 11.29, 7.89], [-2.28, 13.34, 8.57], [-0.0, 15.33, 8.53], [-0.0, 8.59, 9.37], [0.0, 11.55, 10.72], [-2.28, 13.1, 11.44], [0.0, 15.21, 11.65], [0.0, 9.01, 12.15], [-2.28, 10.52, 12.82], [-2.28, 13.47, 14.21], [0.0, 14.98, 14.88], [0.0, 8.84, 15.24], [-2.28, 10.91, 15.61], [0.0, 12.42, 16.28], [0.0, 15.37, 17.67], [0.0, 8.67, 18.34], [-2.28, 10.74, 18.71], [0.0, 12.8, 19.07], [-2.28, 14.32, 19.74], [0.0, 9.05, 21.13], [-2.28, 10.56, 21.8], [0.0, 12.63, 22.17], [-2.28, 14.7, 22.54], [0.0, 16.22, 23.21], [-2.28, 10.95, 24.59], [0.06, 12.44, 25.53], [-2.1, 14.53, 25.47], [6.71, 8.42, 25.95], [-0.05, 9.84, 27.02], [1.44, 13.04, 28.3], [-1.07, 13.59, 29.22], [6.31, 6.48, 30.62], [1.87, 10.47, 29.2], [-0.73, 10.87, 30.25], [4.56, 1.53, 7.52], [6.84, 3.07, 7.89], [4.56, 5.12, 8.57], [6.84, 7.11, 8.53], [6.83, 0.37, 9.37], [6.84, 3.33, 10.72], [4.56, 4.88, 11.44], [6.84, 7.0, 11.65], [6.84, 0.79, 12.15], [4.56, 2.31, 12.82], [4.56, 5.25, 14.21], [6.84, 6.77, 14.88], [6.84, 0.62, 15.24], [4.56, 2.69, 15.61], [6.84, 4.21, 16.28], [6.84, 7.15, 17.67], [6.84, 0.45, 18.34], [4.56, 2.52, 18.71], [6.84, 4.59, 19.07], [4.56, 6.1, 19.74], [6.84, 0.84, 21.13], [4.56, 2.35, 21.8], [6.84, 4.42, 22.17], [4.56, 6.49, 22.54], [6.84, 8.0, 23.21], [4.56, 2.73, 24.59], [6.83, 4.25, 25.31], [4.41, 6.51, 25.44], [4.67, 0.11, 26.02], [6.93, 1.66, 26.72], [6.42, 5.05, 27.95], [3.88, 5.89, 29.29], [-2.64, 15.65, 30.07], [6.37, 2.58, 29.41], [3.81, 3.04, 30.15], [2.28, 9.75, 7.52], [4.56, 11.29, 7.89], [2.28, 13.34, 8.57], [4.56, 15.33, 8.53], [4.56, 8.59, 9.37], [4.56, 11.55, 10.72], [2.28, 13.1, 11.44], [4.56, 15.21, 11.65], [4.56, 9.01, 12.15], [2.28, 10.52, 12.82], [2.28, 13.47, 14.21], [4.56, 14.98, 14.88], [4.56, 8.84, 15.24], [2.28, 10.91, 15.61], [4.56, 12.42, 16.28], [4.56, 15.37, 17.67], [4.56, 8.67, 18.34], [2.28, 10.74, 18.71], [4.56, 12.8, 19.07], [2.28, 14.32, 19.74], [4.56, 9.05, 21.13], [2.28, 10.56, 21.8], [4.56, 12.63, 22.17], [2.28, 14.7, 22.54], [4.56, 16.22, 23.21], [2.28, 10.95, 24.59], [4.55, 12.41, 25.56], [2.4, 14.59, 25.39], [2.16, 8.31, 25.92], [4.22, 9.78, 27.11], [-3.36, 12.56, 28.11], [3.8, 14.43, 29.27], [2.02, 7.82, 29.99], [6.0, 9.72, 29.3], [4.42, 11.81, 30.7], [2.33, 10.15, 48.13], [4.39, 14.69, 48.27], [-1.72, 13.7, 48.25], [-2.48, 15.4, 48.4], [0.11, 13.89, 48.47], [-3.47, 13.01, 48.51], [4.18, 10.43, 48.37], [1.19, 13.12, 46.89], [4.79, 11.86, 46.85], [-0.82, 10.8, 46.79], [-1.35, 12.6, 46.72], [1.17, 11.14, 46.89], [-4.29, 15.86, 46.56], [3.22, 13.4, 46.87], [1.94, 10.41, 45.12], [3.92, 14.6, 45.12], [-1.62, 13.49, 45.11], [-2.01, 15.34, 45.15], [0.4, 13.89, 45.18], [-3.57, 13.08, 45.15], [3.9, 10.72, 45.15], [1.19, 13.15, 43.51], [4.75, 11.9, 43.51], [-0.85, 10.73, 43.5], [-1.34, 12.56, 43.5], [1.11, 11.18, 43.5], [-4.31, 15.79, 43.51], [3.17, 13.46, 43.51], [1.95, 10.41, 41.86], [3.99, 14.63, 41.86], [-1.61, 13.47, 41.86], [-2.1, 15.3, 41.86], [0.35, 13.91, 41.86], [-3.55, 13.05, 41.86], [3.93, 10.72, 41.86], [1.19, 13.15, 40.22], [4.75, 11.9, 40.22], [-0.85, 10.73, 40.22], [-1.34, 12.56, 40.22], [1.11, 11.18, 40.22], [-4.31, 15.79, 40.22], [3.17, 13.46, 40.22], [1.95, 10.41, 38.58], [3.99, 14.63, 38.58], [-1.61, 13.47, 38.57], [-2.1, 15.3, 38.57], [0.35, 13.91, 38.58], [-3.55, 13.05, 38.58], [3.93, 10.72, 38.58], [1.19, 13.15, 36.93], [4.75, 11.9, 36.93], [-0.85, 10.73, 36.93], [-1.34, 12.56, 36.93], [1.11, 11.18, 36.93], [-4.31, 15.79, 36.93], [3.17, 13.46, 36.93], [1.97, 10.44, 35.28], [3.98, 14.62, 35.31], [-1.6, 13.48, 35.29], [-2.1, 15.32, 35.28], [0.35, 13.92, 35.31], [-3.55, 13.07, 35.33], [3.94, 10.69, 35.33], [1.18, 13.11, 33.65], [4.8, 11.87, 33.71], [-0.86, 10.77, 33.65], [-1.41, 12.57, 33.66], [1.1, 11.14, 33.63], [-4.33, 15.75, 33.64], [3.16, 13.41, 33.7], [1.88, 10.38, 31.95], [3.96, 14.51, 32.07], [-1.61, 13.54, 31.94], [-2.24, 15.37, 31.96], [0.27, 13.93, 32.15], [-3.56, 12.91, 31.99], [3.81, 10.69, 32.21], [3.85, 4.67, 48.13], [5.91, 9.21, 48.27], [-0.2, 8.22, 48.25], [-0.96, 9.92, 48.4], [1.63, 8.42, 48.47], [-1.95, 7.53, 48.51], [5.7, 4.96, 48.37], [2.71, 7.65, 46.89], [6.31, 6.39, 46.85], [0.7, 5.32, 46.79], [0.17, 7.12, 46.72], [2.69, 5.66, 46.89], [-2.77, 10.39, 46.56], [4.74, 7.92, 46.87], [3.46, 4.93, 45.12], [5.44, 9.12, 45.12], [-0.1, 8.01, 45.11], [-0.49, 9.86, 45.15], [1.92, 8.42, 45.18], [-2.05, 7.61, 45.15], [5.42, 5.25, 45.15], [2.71, 7.67, 43.51], [6.27, 6.42, 43.51], [0.67, 5.25, 43.5], [0.18, 7.09, 43.5], [2.63, 5.7, 43.5], [-2.79, 10.31, 43.51], [4.69, 7.98, 43.51], [3.47, 4.93, 41.86], [5.51, 9.16, 41.86], [-0.09, 7.99, 41.86], [-0.58, 9.82, 41.86], [1.87, 8.44, 41.86], [-2.03, 7.57, 41.86], [5.45, 5.24, 41.86], [2.71, 7.67, 40.22], [6.27, 6.42, 40.22], [0.67, 5.25, 40.22], [0.18, 7.09, 40.22], [2.63, 5.7, 40.22], [-2.79, 10.31, 40.22], [4.69, 7.98, 40.22], [3.47, 4.93, 38.58], [5.51, 9.16, 38.58], [-0.09, 7.99, 38.57], [-0.58, 9.82, 38.57], [1.87, 8.44, 38.58], [-2.03, 7.57, 38.58], [5.45, 5.24, 38.58], [2.71, 7.67, 36.93], [6.27, 6.42, 36.93], [0.67, 5.25, 36.93], [0.18, 7.09, 36.93], [2.63, 5.7, 36.93], [-2.79, 10.31, 36.93], [4.69, 7.98, 36.93], [3.48, 4.98, 35.28], [5.48, 9.13, 35.3], [-0.07, 8.01, 35.31], [-0.58, 9.83, 35.29], [1.88, 8.44, 35.26], [-2.04, 7.59, 35.31], [5.46, 5.23, 35.3], [2.7, 7.7, 33.6], [6.33, 6.41, 33.69], [0.66, 5.24, 33.59], [0.1, 7.06, 33.7], [2.63, 5.73, 33.62], [-2.79, 10.27, 33.67], [4.69, 7.96, 33.57], [3.53, 5.09, 32.01], [5.47, 9.22, 32.01], [-0.21, 8.08, 32.12], [-0.59, 9.93, 31.99], [1.67, 8.26, 31.89], [-2.0, 7.57, 32.01], [5.55, 5.28, 32.06], [0.81, 15.63, 48.13], [7.43, 3.74, 48.27], [1.32, 2.74, 48.25], [0.56, 4.45, 48.4], [3.15, 2.94, 48.47], [-0.43, 2.05, 48.51], [2.66, 15.91, 48.37], [4.23, 2.17, 46.89], [7.83, 0.91, 46.85], [-2.34, 16.28, 46.79], [1.69, 1.65, 46.72], [4.21, 0.18, 46.89], [-1.25, 4.91, 46.56], [6.26, 2.45, 46.87], [0.43, 15.88, 45.12], [6.96, 3.65, 45.12], [1.42, 2.54, 45.11], [1.03, 4.38, 45.15], [3.44, 2.94, 45.18], [-0.53, 2.13, 45.15], [2.39, 16.2, 45.15], [4.23, 2.2, 43.51], [7.79, 0.94, 43.51], [-2.37, 16.21, 43.5], [1.7, 1.61, 43.5], [4.15, 0.22, 43.5], [-1.27, 4.83, 43.51], [6.21, 2.51, 43.51], [0.43, 15.89, 41.86], [7.03, 3.68, 41.86], [1.43, 2.52, 41.86], [0.94, 4.35, 41.86], [3.39, 2.96, 41.86], [-0.51, 2.09, 41.86], [2.41, 16.2, 41.86], [4.23, 2.2, 40.22], [7.79, 0.94, 40.22], [-2.37, 16.21, 40.22], [1.7, 1.61, 40.22], [4.15, 0.22, 40.22], [-1.27, 4.83, 40.22], [6.21, 2.51, 40.22], [0.43, 15.89, 38.58], [7.03, 3.68, 38.58], [1.43, 2.52, 38.57], [0.94, 4.35, 38.57], [3.39, 2.96, 38.58], [-0.51, 2.09, 38.58], [2.41, 16.2, 38.58], [4.23, 2.2, 36.93], [7.79, 0.94, 36.93], [-2.37, 16.21, 36.93], [1.7, 1.61, 36.93], [4.15, 0.22, 36.93], [-1.27, 4.83, 36.93], [6.21, 2.51, 36.93], [0.45, 15.9, 35.32], [7.04, 3.67, 35.31], [1.45, 2.55, 35.3], [0.93, 4.38, 35.27], [3.38, 3.0, 35.31], [-0.49, 2.12, 35.31], [2.42, 16.2, 35.29], [4.2, 2.2, 33.7], [7.88, 0.94, 33.68], [-2.37, 16.19, 33.61], [1.72, 1.61, 33.68], [4.15, 0.23, 33.65], [-1.29, 4.75, 33.59], [6.18, 2.42, 33.73], [0.67, 15.74, 32.34], [6.79, 3.53, 32.08], [1.52, 2.55, 32.05], [0.97, 4.37, 31.98], [3.43, 3.06, 32.07], [-0.44, 2.08, 31.98], [2.48, 16.24, 32.05]], "largest_force_eV_per_A": 0.028}, "notes_on_the_results": {"warnings": ["In r²SCAN's narrower gaps the two crystals' bands overlap, so charge that passes between them may make the offsets too small.", "The joined cell has rearranged, moving an atom of Mg in Mg₃Sb₂ by 2.9 Å, and another search could end elsewhere."]}, "run_times": ["structure search with the learned potential PET-MAD and D3 (371 atoms): 1,597 s on 16 vCPUs (AMD EPYC).", "r²SCAN+rVV10 potentials and edges of a bulk crystal in our DFT code, 2 runs (5 to 7 atoms): 7 to 9 s each on 16 vCPUs (AMD EPYC).", "HSE06 band edges of a bulk crystal in our DFT code, 2 runs (5 to 7 atoms): 8 to 10 s each on 16 vCPUs (AMD EPYC).", "r²SCAN+rVV10 relaxation of a slab in our DFT code (371 atoms): 913 s on 60 vCPUs (Intel Xeon).", "r²SCAN+rVV10 single point of a slab in our DFT code (371 atoms): 525 s on 60 vCPUs (Intel Xeon).", "r²SCAN+rVV10 relaxation of a slab in our DFT code, 2 runs (140 to 231 atoms): 272 to 322 s each on 16 vCPUs (Intel Xeon).", "r²SCAN+rVV10 single point of a slab in our DFT code, 2 runs (140 to 231 atoms): 219 to 335 s each on 16 vCPUs (Intel Xeon).", "r²SCAN+rVV10 relaxation of a slab in our DFT code, with no result as it stopped with an error, 2 runs: 311 to 317 s each on 16 vCPUs (Intel Xeon)."]}